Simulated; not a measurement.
{"film": "amorphous In–Zn oxide (In:Zn = 1:1)", "defect": "an added O₂ molecule", "series": "O₂ molecules in amorphous In–Zn oxide (In:Zn = 1:1), from site to site", "method": "Plane-wave PAW DFT in our DFT code, at the one k-point (¼, ¼, ¼) and at the film's own fixed lattice. r²SCAN found the structures, with the middle of a smooth cutoff at 330 eV in the searches and then at 540 eV. HSE06, DD-PBE0 and HISS are single points at those structures, at 510 eV. DD-PBE0 has 1/ε∞ = 0.248 of exact exchange, by the film's calculated ε∞, and HISS is a double range-separated hybrid. An even number of electrons was relaxed without spin, and then tested for a lower magnetic state in r²SCAN, but not in the hybrids. \"HSE06, relaxed\" is no single point, but has each structure converged again in HSE06. At each charge DFT relaxed starting structures about the site. Where a first round of those gave a form of the wanted sort, with an even number of electrons, a learned potential proposed more. The lowest form of that sort was taken, which needn't be the lowest in the cell. Where hops were searched, it then settled, step by step, into any lower minimum that it reaches with its charge kept, either over less than 0.2 eV or, if that minimum is no hop away, by a way no higher than its lowest hop. The film wasn't annealed about it. The two added O stay bonded: as a molecule at 0, a superoxide at −1 and a peroxide at −2. Unlike other even forms, the molecule was relaxed with spin, as a triplet, and has to keep at least 1.4 of its spin of 2 on its own atoms. Two separate added O may lie lower, and so may the charge −4, as two oxide ions. The first starts lay within about 3.5 Å of the chosen O, and were followed wherever they relaxed to. No dispersion correction was added, which would lower a molecule's energy in the film. Its turning and rattling are treated as harmonic vibrations, which is crude in a wide void. A hop moves the defect by over 1.5 Å, or changes which anions are bonded to each other. It keeps its charge all the way, and in r²SCAN has a barrier back of at least 0.15 eV. Ways on which the charge leaves for a band weren't aimed at, and don't count. A hop may only cross the void that it's in, and leaving that can take several times as much, so the lowest doesn't show how mobile it is. It starts beside its cell's widest void, so the barriers to leaving that are probably higher than those between narrower places. Only the triplet's moves to other voids were aimed at, and at most sites only to those in which the molecule has at least 1.6 of its spin. That shuts out narrow voids, and any where it shares its spin with the film's O. A way counts if it keeps 1.4 at every minimum, though it may have less at a saddle. Splitting, or bonding to the film's O as a singlet, may be easier. A hop's barrier is r²SCAN's highest saddle over the start, with no zero-point energy or correction for images. Where it has several, those within 0.1 eV of that one were tested too, and some lower ones, as where its prefactor is large. Its rate adds the waiting time over any of them that lengthens the wait by a quarter or more in some method. An untested one may still be the slowest. A rate is along that one way, and counts no time in any minimum but the start. A hop's end may fall further. A single hop may be undone, so these aren't the activation energies of diffusion. Climbing-image nudged elastic bands (NEBs) ran towards the likeliest neighbouring minima. A saddle was sought at each hump, and any that converged was relaxed down both sides, until saddles, or NEBs with no hump, joined the two ends, or a few rounds had run. The lowest hops found are given, with each sort of end in turn. Rates are from harmonic transition-state theory with quantum modes and no thermal expansion, times Skodje and Truhlar's tunnelling factor for a parabolic barrier. A prefactor is one saddle's rate divided by exp(−barrier/kT), so it includes the zero-point energy, which the barrier leaves out. Every method's rate has r²SCAN's prefactor, in which any other mode within 15 cm⁻¹ of zero counts as 15. The modes are the whole cell's, at the lower cutoff. Structures and charges are r²SCAN's. A way that was still unjoined after a few rounds of NEBs was dropped, unless those put it under every joined hop, in which case more were run. In, Ga and Zn count as bonded to O, F or N within 2.65, 2.35 and 2.5 Å, and to Cl within 0.35 more. Two anions are bonded within 2.1 Å, or 2.3 with Cl. A metal's count of O leaves out an added O₂. Its bond to O is broken or made if it passes that length by 0.15 Å on both sides.", "film's_making": "The film is modelled by 7 cubic, periodic and stoichiometric cells of 162 atoms, with no surface and no hydrogen of their own. A learned potential cooled each from a melt, at 10 K/ps from 1,900 to 700 K, at no pressure. 5 more of this film's cells were dropped for beginning to crystallise. r²SCAN relaxed the cells to zero pressure, though a cube keeps a shear stress of about 1 GPa, and aged them: it put a vacancy (neutral, and +2) or a proton at each O, or a hydride beside each metal atom, relaxed, undid that and relaxed again, and kept any form that was over 0.04 eV lower with no O–O or metal–metal bond. A wider search can still find lower ones. A sputtered or ALD film isn't made so, and its structure may differ.", "known_errors": "At 14 sites of seven such defects in two compositions, r²SCAN's search was repeated with about twice the starts and paths. Two, of F and Cl in an O's place, found lower starts and hadn't ended. Of the others' 14 lowest barriers, eight stayed within 0.05 eV, and six fell, by 3 to 23%, so a lower hop is often missed. Converged again in cells four times as large, in r²SCAN at the lower cutoff, 13 barriers moved by 0.06 eV (root mean square; 4% of their mean), and one of them by about 20%. Another, which moves 26 atoms, didn't converge there. At the same structures, 94 r²SCAN barriers, none of them O₂'s, differed in VASP by 0.05 eV (root mean square; 4% of their mean), and the oxide ion's by 9%. Against the RPA at the same structures, 131 barriers of F, Cl, N₂ and the oxide ion differed by 8% in r²SCAN, 4% in HSE06, 5% in DD-PBE0 and 14% in HISS (root mean squares, over their mean of 1.3 eV). These defects' prefactors weren't tested, and nor was the harmonic approximation.", "lab_check": "We know of no measured barrier or rate that is surely this defect's, so these values are unchecked.", "cell": {"atoms": "In36 Zn36 O90", "side_Å": 12.77, "film's_density_g/cm³": 6.32}, "site": "cell 2, site 124, an O that was chosen beside its cell's widest void", "charges": [{"charge": "0", "start": {"it_is": "a triplet O₂ molecule", "bonds": ["O–O at 1.218 Å"], "its_anions": [{"atom": "O", "its_metals_(and_how_many_O_each_has)": "none", "Bader_charge_e": -0.07, "spin": 0.91}, {"atom": "O", "its_metals_(and_how_many_O_each_has)": "none", "Bader_charge_e": -0.12, "spin": 0.84}]}, "other_charges'_lowest_forms,_with_electrons_at_the_conduction_edge": {"−1": {"away_Å": 0.2, "over_this_start,_with_that_move_but_no_barrier_eV": {"r²SCAN": -0.26, "HSE06": -0.46, "DD-PBE0": -0.77, "HISS": -0.91, "HSE06, relaxed": -0.5}}, "−2": {"away_Å": 0.6, "over_this_start,_with_that_move_but_no_barrier_eV": {"r²SCAN": -0.14, "HSE06": -0.45, "DD-PBE0": -1.05, "HISS": -1.24, "HSE06, relaxed": -0.5}}}, "search": "12 relaxations at neighbouring places, 6 NEBs and 5 saddles, some of which may be the same", "hops": "None with a converged saddle, and its charge and spin kept all the way, was found within about 3.5 eV, which doesn't show that there is none.", "notes": ["r²SCAN's search found a way at about 0.79 eV on which its charge or spin doesn't stay in place, and which isn't counted.", "In r²SCAN, HSE06, DD-PBE0, HISS and relaxed HSE06, another charge's lowest form lies under this one, so it may sooner change its charge in a film that has free electrons. Doing so in place may take more."]}], "note_on_the_runs": "A run of rough relaxations has up to four, with the time of all and the steps of the longest.", "run_times": ["rough r²SCAN relaxations of a search, in our DFT code, 3 runs (164 atoms): 1,015 to 2,062 s each on 8 vCPUs (AMD EPYC, Intel Xeon).", "rough r²SCAN bands, with their saddles and descents, in our DFT code, 6 runs (164 atoms): 424 to 6,858 s each on 8 vCPUs (AMD EPYC, AMD EPYC 9755, Intel Xeon)."]}